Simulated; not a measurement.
{"material": "Pmn2₁ Ag₃PS₄(010) on P-3m1 Tm₂O₂S(0001)", "family": "junctions of semiconductors and insulators", "design": {"substrate": "Tm2O2S", "film": "Ag3PS4", "fit": 1}, "method": "One abrupt interface between two stoichiometric slabs in vacuum, at 0 K, with the film strained to the substrate. Indices are on the axes of each space group's standard setting. Each crystal was relaxed beforehand in r²SCAN+rVV10 in VASP. The learned potential PET-MAD ranked its faces and endings, and with D3 chose the arrangement, and but for magnetic metals and some other magnets set the film's thinning and inner displacements and each slab's far face, which DFT holds as they are. r²SCAN+rVV10 in our DFT code (PAW, 480 eV, dipole correction) relaxed up to 6 Å on each side of the interface, and the same atoms of each slab alone, for up to three pairs of endings. The values are those of the pair with the highest work of separation less the cost of its two cuts, which is the potential's less what the bare slabs gain in DFT. Band edges are those of the unstrained bulk crystals in HSE06, plus any spin–orbit shift from r²SCAN in VASP, lined up by the atoms' potentials in each slab's middle, and followed to the interface along any field there.", "check_against_measurements": {"summary": "The valence offsets were compared with published measurements on 103 pairs, whatever face was measured, and the conduction offsets on 40, many of them derived from measured gaps. They were 0.91 and 0.93 eV off (root mean square). Half of the valence offsets were within 0.38 eV, but 19 missed by over 1 eV, and the worst by 3.9 eV. Sorted afterwards, those with a face that is said to be made neutral by a partly filled plane, or with a warning of a field, did no better than predicting no change, and those with a gap of over 6 eV were about 1.2 eV off. The work and the dipole are unchecked. About a fifth of the library was added after this comparison: most of its magnets, ordered alloys and semimetals, every crystal of over 24 atoms, and those with Pr, Nd or a noble gas.", "properties": {"valence offset": {"bar": "missed, with a mean error in a change of 0.92 eV, against a bar of 0.35 and 1.76 for predicting no change", "least_change_taken_as_resolved": "0.95 eV"}, "conduction offset": {"bar": "missed, with a mean error in a change of 0.70 eV, against a bar of 0.35 and 1.42 for predicting no change", "least_change_taken_as_resolved": "0.95 eV"}}}, "known_limit": "Where our DFT code holds a lanthanide's 4f shell in the core, it uses pslibrary's PAW files with an added f projector. That projector was set by agreement with VASP, so a repeat in VASP isn't wholly independent.", "warnings": ["The 4f electrons of Tm are held in the core, as for a trivalent atom, by pslibrary's PAW files with an added f projector that was set by agreement with VASP.", "Nothing tests how far the two crystals would react in time, or whether this interface could be grown. Other faces, endings or oxygen contents can give very different values."], "caution": "Some of these results are doubtful; see the notes after them.", "substrate": {"formula": "Tm2O2S", "space_group": "P-3m1", "lattice_lengths_A": [3.705, 3.705, 6.474], "face": "(0001)", "cells_in_the_ending": 1, "outer_planes_before_relaxing": "O, Tm at 0.6 Å, S at 2.4 Å", "on_the_relaxed_bare_face": "each element's outermost atom lies at a depth of 0.0 Å for O, 0.6 Å for Tm and 2.4 Å for S", "hse06_gap_eV": 4.13, "r2scan_rvv10_gap_without_spin_orbit_coupling_eV": 3.45, "spin_orbit_coupling_included": true, "bare_ionisation_energy_eV": 5.89, "bare_electron_affinity_eV": 1.76}, "film": {"formula": "Ag3PS4", "space_group": "Pmn2_1", "lattice_lengths_A": [7.557, 6.855, 6.489], "face": "(010)", "cells_in_the_ending": 1, "outer_planes_before_relaxing": "S₂, Ag₂ at 0.3 Å, PS at 1.0 Å, Ag at 1.4 Å", "on_the_relaxed_bare_face": "each element's outermost atom lies at a depth of 0.0 Å for S, 1.0 Å for Ag and 1.1 Å for P", "note": "The lattice lengths are the unstrained crystal's, and the bare levels the strained film's.", "hse06_gap_eV": 2.3, "r2scan_rvv10_gap_without_spin_orbit_coupling_eV": 1.55, "spin_orbit_coupling_included": true, "bare_ionisation_energy_eV": 6.18, "bare_electron_affinity_eV": 3.88}, "fit": "1 cell of Ag₃PS₄(010) on 4 of Tm₂O₂S(0001), with [001] along [1-100], in 47.6 Å² and 124 atoms; the film is strained by −1.1% and −1.9% in the plane and +1.9% along its normal", "values": {"valence_offset_eV": 0.49, "conduction_offset_eV": -1.35, "work_of_separation_J_per_m2": 0.6, "shortest_distance_across_A": 2.37, "interface_dipole_eV": 0.78, "alignment": "straddling (type I), with the lower conduction edge in Ag₃PS₄ and the higher valence edge in Ag₃PS₄"}, "standard_errors": {}, "definitions": {"valence_offset_eV": "The film's valence edge less the substrate's.", "conduction_offset_eV": "The film's conduction edge less the substrate's.", "work_of_separation_J_per_m2": "The energy to part the interface into two relaxed slabs, with the film still strained.", "shortest_distance_across_A": "The shortest distance between an atom of the substrate and one of the film.", "interface_dipole_eV": "How far joining raises the film's levels against the substrate's, from where a common vacuum level puts them."}, "search": ["the learned potential PET-MAD, with D3's dispersion, relaxed 32 placings, and has a work of separation of 0.58 J/m² for this one", "Tm₂O₂S ends, before relaxing and in one cell of its face, in O, Tm at 0.6 Å, S at 2.4 Å", "Ag₃PS₄ ends, before relaxing and in one cell of its face, in S₂, Ag₂ at 0.3 Å, PS at 1.0 Å, Ag at 1.4 Å", "the potential has no spin, and was given Y in place of Tm"], "other_endings": [], "bonding": "shortest distance across 2.37 Å (Ag–O, the film's atom first); contacts within 1.17 times their covalent radii and 0.7 Å of both atoms' shortest: Ag–O 4.2 per nm² at 2.37 Å, S–Tm 4.2 per nm² at 2.86 Å", "structure": {"cell_A": [[0.0, 6.418, 0.0], [-7.411, 0.0, 0.0], [0.0, 0.0, 60.48]], "symbols": "O Tm S Tm O O Tm S Tm O O Tm S Tm O O Tm S Tm O O Tm S Tm O O Tm S Tm O O Tm S Tm O O Tm S Tm O O Tm S Tm O O Tm S Tm O O Tm S Tm O O Tm S Tm O S S Ag Ag P S Ag S S Ag S P Ag Ag S S S S Ag Ag P S Ag S S Ag S P Ag Ag S S S S Ag Ag P S Ag S S Ag S P Ag Ag S S S S Ag Ag P S Ag S S Ag S P Ag Ag S S", "substrate_atoms": 60, "positions_from_the_learned_potential_A": [[-3.71, 2.14, 7.03], [-1.85, 1.07, 7.65], [-3.71, 0.0, 9.55], [-3.71, 2.14, 11.44], [-1.85, 1.07, 12.06], [-3.71, 2.14, 13.73], [-1.85, 1.07, 14.3], [-3.71, -0.0, 16.14], [-3.71, 2.14, 17.97], [-1.85, 1.07, 18.54], [-3.71, 2.14, 20.28], [-1.85, 1.07, 20.87], [-3.71, 6.41, 22.74], [-3.71, 2.12, 24.69], [-1.85, 1.05, 25.2], [-5.56, 5.35, 7.03], [-3.71, 4.28, 7.65], [-5.56, 3.21, 9.55], [-5.56, 5.35, 11.44], [-3.71, 4.28, 12.06], [-5.56, 5.35, 13.73], [-3.71, 4.28, 14.3], [-5.56, 3.21, 16.14], [-5.56, 5.35, 17.97], [-3.71, 4.28, 18.54], [-5.56, 5.35, 20.28], [-3.71, 4.28, 20.87], [-5.56, 3.22, 22.78], [-5.56, 5.35, 24.63], [-3.68, 4.32, 25.32], [-0.0, 2.14, 7.03], [-5.56, 1.07, 7.65], [-0.0, 0.0, 9.55], [-0.0, 2.14, 11.44], [-5.56, 1.07, 12.06], [0.0, 2.14, 13.73], [-5.56, 1.07, 14.3], [0.0, 0.0, 16.14], [0.0, 2.14, 17.97], [-5.56, 1.07, 18.54], [-7.41, 2.14, 20.28], [-5.56, 1.07, 20.87], [-7.41, 6.41, 22.74], [-7.41, 2.12, 24.69], [-5.56, 1.02, 25.13], [-1.85, 5.35, 7.03], [-0.0, 4.28, 7.65], [-1.85, 3.21, 9.55], [-1.86, 5.35, 11.44], [0.0, 4.28, 12.06], [-1.85, 5.35, 13.73], [0.0, 4.28, 14.3], [-1.85, 3.21, 16.14], [-1.85, 5.35, 17.97], [0.0, 4.28, 18.54], [-1.85, 5.35, 20.28], [-0.0, 4.28, 20.87], [-1.86, 3.21, 22.77], [-1.85, 5.37, 24.58], [-0.03, 4.32, 25.32], [-3.51, 4.9, 53.45], [-0.2, 4.9, 53.45], [-3.9, 0.67, 52.44], [-7.23, 0.67, 52.44], [-1.85, 4.32, 52.39], [-1.86, 2.27, 52.33], [-5.56, 4.66, 51.91], [-5.57, 2.05, 51.27], [-1.84, 5.23, 50.51], [-1.86, 1.49, 49.92], [-5.56, 5.48, 49.49], [-5.56, 1.11, 49.43], [-3.36, 4.19, 48.82], [-0.34, 4.17, 48.8], [-3.91, 1.75, 48.4], [-7.22, 1.73, 48.39], [-3.51, 4.94, 46.31], [-0.2, 4.96, 46.3], [-4.0, 0.94, 45.95], [-7.12, 0.99, 45.93], [-1.86, 4.33, 45.25], [-1.87, 2.29, 45.2], [-5.55, 4.63, 44.88], [-5.54, 2.04, 44.31], [-1.84, 5.25, 43.41], [-1.84, 1.43, 42.84], [-5.58, 5.49, 42.52], [-5.56, 1.11, 42.47], [-3.42, 4.2, 41.79], [-0.3, 4.15, 41.77], [-3.91, 1.75, 41.42], [-7.22, 1.73, 41.41], [-3.51, 4.94, 39.32], [-0.2, 4.96, 39.32], [-4.0, 0.94, 38.96], [-7.12, 0.99, 38.95], [-1.86, 4.33, 38.26], [-1.87, 2.29, 38.22], [-5.55, 4.63, 37.9], [-5.54, 2.04, 37.33], [-1.84, 5.25, 36.42], [-1.84, 1.43, 35.86], [-5.58, 5.49, 35.54], [-5.56, 1.11, 35.49], [-3.42, 4.2, 34.8], [-0.3, 4.15, 34.78], [-3.91, 1.75, 34.43], [-7.22, 1.73, 34.42], [-3.51, 4.94, 32.34], [-0.2, 4.96, 32.33], [-4.05, 0.94, 31.95], [-7.06, 0.95, 31.93], [-1.86, 4.3, 31.29], [-1.85, 2.26, 31.39], [-5.56, 4.75, 30.87], [-5.54, 2.11, 30.34], [-1.86, 5.16, 29.41], [-1.85, 1.29, 29.12], [-5.56, 5.56, 28.49], [-5.56, 1.21, 28.49], [-3.46, 4.28, 27.7], [-0.26, 4.27, 27.72], [-3.8, 1.76, 27.57], [-7.31, 1.77, 27.57]], "relaxed_positions_A": [[-3.71, 2.14, 7.03], [-1.85, 1.07, 7.65], [-3.71, 0.0, 9.55], [-3.71, 2.14, 11.44], [-1.85, 1.07, 12.06], [-3.71, 2.14, 13.73], [-1.85, 1.07, 14.3], [-3.71, 0.0, 16.14], [-3.71, 2.14, 17.97], [-1.85, 1.07, 18.54], [-3.71, 2.14, 20.21], [-1.85, 1.07, 20.77], [-3.71, 6.41, 22.6], [-3.71, 2.09, 24.51], [-1.85, 1.03, 24.98], [-5.56, 5.35, 7.03], [-3.71, 4.28, 7.65], [-5.56, 3.21, 9.55], [-5.56, 5.35, 11.44], [-3.71, 4.28, 12.06], [-5.56, 5.35, 13.73], [-3.71, 4.28, 14.3], [-5.56, 3.21, 16.14], [-5.56, 5.35, 17.97], [-3.71, 4.28, 18.54], [-5.56, 5.34, 20.21], [-3.7, 4.28, 20.78], [-5.56, 3.21, 22.64], [-5.56, 5.35, 24.44], [-3.68, 4.32, 25.1], [-0.0, 2.14, 7.03], [-5.56, 1.07, 7.65], [-0.0, 0.0, 9.55], [-0.0, 2.14, 11.44], [-5.56, 1.07, 12.06], [0.0, 2.14, 13.73], [-5.56, 1.07, 14.3], [0.0, 0.0, 16.14], [0.0, 2.14, 17.97], [-5.56, 1.07, 18.54], [-7.41, 2.14, 20.21], [-5.56, 1.07, 20.77], [-7.41, 6.41, 22.6], [-7.41, 2.09, 24.51], [-5.56, 1.01, 24.92], [-1.85, 5.35, 7.03], [-0.0, 4.28, 7.65], [-1.85, 3.21, 9.55], [-1.86, 5.35, 11.44], [0.0, 4.28, 12.06], [-1.85, 5.35, 13.73], [0.0, 4.28, 14.3], [-1.85, 3.21, 16.14], [-1.85, 5.35, 17.97], [0.0, 4.28, 18.54], [-1.85, 5.34, 20.21], [-0.0, 4.28, 20.78], [-1.85, 3.2, 22.63], [-1.85, 5.36, 24.4], [-0.02, 4.32, 25.1], [-3.51, 4.96, 53.23], [-0.2, 4.96, 53.23], [-3.9, 0.73, 52.22], [-7.23, 0.73, 52.22], [-1.85, 4.38, 52.17], [-1.86, 2.33, 52.11], [-5.56, 4.72, 51.69], [-5.57, 2.11, 51.05], [-1.84, 5.29, 50.29], [-1.86, 1.55, 49.7], [-5.56, 5.54, 49.27], [-5.56, 1.17, 49.21], [-3.36, 4.24, 48.6], [-0.34, 4.23, 48.58], [-3.91, 1.8, 48.18], [-7.22, 1.79, 48.17], [-3.52, 5.0, 46.09], [-0.2, 5.02, 46.08], [-4.0, 1.0, 45.73], [-7.12, 1.05, 45.71], [-1.86, 4.39, 45.03], [-1.87, 2.34, 44.98], [-5.55, 4.69, 44.66], [-5.54, 2.09, 44.09], [-1.84, 5.3, 43.19], [-1.84, 1.49, 42.62], [-5.58, 5.55, 42.3], [-5.56, 1.17, 42.25], [-3.42, 4.26, 41.57], [-0.3, 4.21, 41.55], [-3.91, 1.8, 41.2], [-7.22, 1.79, 41.19], [-3.52, 5.0, 39.1], [-0.2, 5.02, 39.1], [-4.0, 1.0, 38.75], [-7.12, 1.05, 38.73], [-1.86, 4.39, 38.04], [-1.87, 2.34, 38.0], [-5.55, 4.69, 37.68], [-5.54, 2.09, 37.11], [-1.84, 5.3, 36.2], [-1.84, 1.49, 35.64], [-5.58, 5.55, 35.32], [-5.56, 1.17, 35.27], [-3.42, 4.26, 34.58], [-0.3, 4.21, 34.56], [-3.91, 1.8, 34.21], [-7.22, 1.79, 34.2], [-3.52, 5.0, 32.12], [-0.2, 5.02, 32.11], [-4.03, 1.0, 31.76], [-7.08, 1.01, 31.74], [-1.86, 4.36, 31.07], [-1.85, 2.33, 31.16], [-5.56, 4.73, 30.66], [-5.54, 2.12, 30.14], [-1.86, 5.24, 29.2], [-1.85, 1.37, 28.87], [-5.56, 5.59, 28.27], [-5.55, 1.23, 28.28], [-3.41, 4.33, 27.45], [-0.3, 4.34, 27.46], [-3.81, 1.81, 27.35], [-7.3, 1.82, 27.36]], "largest_force_eV_per_A": 0.026}, "notes_on_the_results": {"warnings": ["The slab of Tm₂O₂S carries a field, by which its levels are put 0.16 eV higher at the interface than in its middle. The values are less sure for that."]}, "run_times": ["structure search with the learned potential PET-MAD and D3 (124 atoms): 291 s on 16 vCPUs (AMD EPYC).", "r²SCAN+rVV10 potentials and edges of a bulk crystal in our DFT code, 2 runs (5 to 16 atoms): 8 to 18 s each on 16 vCPUs (Intel Xeon).", "HSE06 band edges of a bulk crystal in our DFT code (5 atoms): 21 s on 16 vCPUs (AMD EPYC).", "HSE06 band edges of a bulk crystal in our DFT code (16 atoms): 8 s on 16 vCPUs (AMD EPYC).", "r²SCAN+rVV10 relaxation of a slab in our DFT code, 3 runs (60 to 124 atoms): 74 to 648 s each on 16 vCPUs (AMD EPYC, Intel Xeon).", "r²SCAN+rVV10 single point of a slab in our DFT code, 3 runs (60 to 124 atoms): 35 to 320 s each on 16 vCPUs (AMD EPYC)."]}